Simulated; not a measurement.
{"formula": "RaSrP6", "space_group": "Cm", "property": "band gap", "method": {"name": "HSE06, without phonons or spin–orbit coupling, but for the values that name the coupling", "program": "dft", "known_error": "In our tests on 27 semiconductors to which it gave under 1 eV, HSE06 missed the measured gap by 0.2 eV on average."}, "notes": ["The change that spin–orbit coupling makes to the gap is from HSE06 made self-consistent with it.", "Coordinates of k are in the reciprocal axes of the conventional cell.", "The remaining notes are on the crystal's structure and ground state.", "Nearly all the compounds of Ra from which the hull is built are copies of like elements' compounds, so a missing competing phase is likelier than usual."], "values": {"band_gap_eV": 0.6, "gap_type": "indirect", "valence_top_at": "Γ", "conduction_bottom_at": "zone-boundary point k = (0, 0, 0.5)", "least_direct_gap_eV": 0.65, "least_direct_gap_at": "zone-boundary point k = (0, 0, 0.5)", "band_gap_with_spin_orbit_eV": 0.6, "least_direct_gap_with_spin_orbit_eV": 0.66}, "structure": {"cell": {"a": 9.65, "b": 7.433, "c": 5.941, "beta": 113.46}, "sites": [["Ra", "2a", 0, 0, 0], ["Sr", "2a", 0.323, 0, 0.6995], ["P", "2a", 0.6407, 0, 0.5357], ["P", "2a", 0.6811, 0, 0.1824], ["P", "4b", 0.0216, 0.2504, 0.5338], ["P", "4b", 0.304, 0.246, 0.1998]], "relaxed_in": "r²SCAN", "starting_structure": "a guess, made by putting other elements into another crystal's structure, with its cell estimated from like compounds, by learned potentials and a fit to DFT's volumes"}, "ground_state": {"method": "r²SCAN", "program": "dft", "energy_above_hull_meV_per_atom": 54, "band_gap_eV": 0.24, "band_gap_with_spin_orbit_eV": 0.24, "magnetic_order": "none"}, "notes_on_the_results": {"notes": ["The coupling changes the ground state's gap by at most a third, and on average narrows its direct gaps by under a third of the least one, so the bands are taken not to be inverted by it."]}, "run_times": {"this_property": ["HSE06 single point with band energies, 4 runs (8 atoms): from 20 s (48 k-points, bands at 5 k-points) to 49 s (80 k-points, bands at 4 k-points) on 16 vCPUs (Intel Xeon), summing to 2.1 min.", "HSE06+SOC single point with band energies, 2 runs (8 atoms, 48 k-points): 6.0 min (bands at 2 k-points) and 11 min (bands at 5 k-points) on 32 vCPUs (Intel Xeon).", "Together these used 9.8 vCPU-hours."]}}